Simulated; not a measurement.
{"subject": "a clean grain boundary", "material": "TiN (rock salt)", "boundary": "Σ9 (771)/(-5-57)[1-10] asymmetric tilt boundary", "method": "Plane-wave PAW DFT in our DFT code, at 0 K, without vibrations or spin–orbit coupling. The cell is a periodic bicrystal of 112 atoms, with two equivalent boundaries about 13 Å apart. r²SCAN relaxed its atoms (to 0.01 eV/Å, from a shaken start in place of the program's test for saddles) and its third vector, with the other two held at r²SCAN's bulk lattice. The boundary's energy is the bicrystal's excess over the perfect crystal, on the same k-points in the plane. The work of separation is the energy to part one boundary into two faces in 2 times its repeat, so it has no plastic work and no larger reconstruction. The faces are as the cut leaves them, and may keep part of the boundary. They may also be rough, or rebuild within that repeat as they relax. r²SCAN relaxed the faces on a coarser mesh, and their energy is on one as fine as the bicrystal's. Wherever its k-points in the plane aren't the bicrystal's, the work counts from a further single point of the bicrystal on them. The values in PBEsol and RPBE are single points on r²SCAN's structures, scaled evenly to each method's own bulk volume. The bicrystal's mesh has 80 k-points, a Gaussian smearing of 0.15 eV is extrapolated to none, and the smooth cutoff's middle is 510 eV in r²SCAN, 480 eV in PBEsol and 480 eV in RPBE. The search for lower electronic states was on for these energies.", "search": "Potentials only proposed the structures. 3,183 trials, many with annealing, varied the grains' slide and the boundary's number of atoms, in repeats of up to 2 coincidence cells, at the crystal's own composition. Most ran on the learned potential NEP89, and the learned potential PET-MAD ranked the best. The first two searches, which were independent, ended on the same energy. r²SCAN relaxed 5 candidates, and this is the lowest that ended soundly, or the simplest within 0.003 J/m² plus 0.7% of it. The cut is the weaker in r²SCAN of the two weakest that the potential found in 797 trials, in the boundary's own repeat and a larger one. It tried flat and wavy cuts, and others from annealing which side each atom goes to, on a fitted count of broken bonds.", "lab_check": "Our energies of conducting compounds' boundaries have no lab check, as we found no usable measurement.", "our_tests": "These are of samples from all our crystals. Of 62 boundaries searched again, about three times as long and from other seeds, 4 fell by 3 to 5% in energy and no other by over 1%. In 30, grains 1.7 times as thick changed the energy by 1.3% on average (at most 6.5%), and the excess volume by 0.03 Å (10% of its mean). Relaxing 13 again, with no symmetry and the program's own tolerances and test for saddles, left 12 within 0.5%, while one grain of the other transformed. On six, VASP's r²SCAN was within 3% of our DFT code's in the work of separation, and in the energy within 4%, or 0.003 J/m² for a twin of 0.02.", "doubts": ["Its work of separation is an upper bound, as a larger repeat or a further search may find a weaker cut.", "Some of these results are doubtful; see the notes after them."], "geometry": {"disorientation_deg": 38.9, "lower_grain's_directions": {"x": "[1-10]", "y": "[1 1 -14]"}, "r²SCAN_lattice_constants_A": [4.232, 4.232, 4.232], "in_series": ["the misorientation of the (114) twin, on other planes through [1-10], at 64.8° (the plane's inclination to (114))"]}, "boundary_energy_J_m2": {"r²SCAN": 2.684, "PBEsol": 2.8, "RPBE": 2.174}, "work_of_separation_J_m2": {"r²SCAN": 3.27, "PBEsol": 3.46, "RPBE": 2.52}, "agreement": "The methods agree on the sign of the boundary's energy, and span 23% of r²SCAN's value. The methods agree on the sign of the work of separation, and span 29% of r²SCAN's value.", "r²SCAN_plain_faces": {"about": "r²SCAN relaxed the perfect crystal's slab, 14 Å thick or more and in its smallest repeat, at the flat cut on this plane that the potential found weakest. Where the grains' planes differ, it's the mean of their two slabs. The work to those faces is the work of that cleaving less the boundary's energy.", "work_of_cleaving_the_perfect_crystal_J_m2": 6.29, "work_of_separation_to_those_faces_J_m2": 3.6}, "r²SCAN_form": {"about": "A bond joins unlike atoms within 2.64 Å, so any between like atoms go uncounted. An atom is disturbed if its nearest shells, of twelve or more atoms, lie, as a root mean square, over a tenth of the shortest bond from their places in either grain. A hole's radius is the distance from its middle to the nearest nucleus. Counts are for one boundary.", "excess_volume_A3_per_A2": 0.85, "repeat_in_coincidence_cells": 1, "repeat's_area_A2": 44.6, "the_boundary's_plane_is": "no mirror or glide plane", "disturbed_atoms_per_nm2": 62.8, "net_bonds_missing_per_nm2": 22.4, "bonds_cut_in_separation_per_nm2": 22.4, "shortest_distances_A": {"bicrystal": {"N–N": 2.72, "N–Ti": 1.89, "Ti–Ti": 2.75}, "bulk": {"N–N": 2.99, "N–Ti": 2.12, "Ti–Ti": 2.99}}, "roomiest_hole's_radius_A": {"bicrystal": 2.43, "bulk": 1.83}}, "r²SCAN_sites": {"about": "The 12 most disturbed of the boundary's unlike sites, and then the bulk's.", "columns": ["element", "height_over_the_boundary_A", "in_each_repeat", "bonds", "shortest_bond_A", "mean_bond_A", "voronoi_volume_A3", "bader_charge_e"], "rows": [["Ti", -0.82, 1, 5, 1.89, 2.05, 9.9, 1.72], ["N", 1.63, 1, 5, 2.07, 2.12, 11.8, -1.72], ["Ti", -0.18, 1, 5, 1.98, 2.07, 10.7, 1.76], ["Ti", 0.13, 1, 5, 1.91, 2.06, 11.5, 1.9], ["N", 0.96, 1, 5, 2.03, 2.08, 10.6, -1.77], ["Ti", -2.43, 1, 5, 1.94, 2.15, 11.7, 1.58], ["N", -2.17, 1, 6, 2.07, 2.12, 9.6, -1.84], ["N", -2.66, 1, 4, 1.94, 2.02, 14.3, -1.59], ["Ti", 1.1, 1, 5, 1.98, 2.08, 12.8, 1.85], ["N", -0.11, 1, 6, 2.1, 2.19, 11.6, -1.82], ["Ti", 2.79, 1, 5, 1.99, 2.07, 10.6, 1.75], ["N", -0.07, 1, 4, 1.91, 2.02, 12.2, -1.61], ["Ti", "bulk", null, 6, 2.12, 2.12, 9.5, 1.83], ["N", "bulk", null, 6, 2.12, 2.12, 9.5, -1.83]]}, "r²SCAN_other_forms": [{"repeat_in_coincidence_cells": 1, "boundary_energy_J_m2": 2.751, "excess_volume_A3_per_A2": 0.64}, {"repeat_in_coincidence_cells": 1, "boundary_energy_J_m2": 2.785, "excess_volume_A3_per_A2": 0.61}], "r²SCAN_structure": {"about": "The relaxed bicrystal, in Cartesian Å. One boundary lies at z = 12.76, and the other at about 0.", "cell": [[2.993, 0.0, 0.0], [-1.496, 14.888, 0.0], [0.0, 4.842, 25.515]], "atoms": ["Ti 0.00 13.94 0.37", "N 0.00 7.96 0.81", "Ti 0.00 5.82 1.09", "N 0.00 3.73 1.23", "Ti 0.00 1.65 1.57", "N 1.50 14.43 1.72", "Ti 1.50 12.17 1.98", "N 1.50 10.25 2.21", "Ti 1.50 8.24 2.21", "N 1.50 6.04 2.55", "Ti 1.50 3.90 2.72", "N 1.50 1.80 2.94", "Ti 0.00 14.57 3.20", "N 0.00 12.44 3.39", "Ti 0.00 10.34 3.63", "N 0.00 8.28 3.79", "Ti 0.00 6.22 4.01", "N 0.00 4.07 4.22", "Ti 0.00 1.94 4.42", "N 1.50 14.72 4.68", "Ti 1.50 12.61 4.87", "N 1.50 10.52 5.13", "Ti 1.50 8.44 5.32", "N 1.50 6.32 5.50", "Ti 1.50 4.21 5.71", "N 1.50 2.11 5.93", "Ti 0.00 14.89 6.15", "N 0.00 12.78 6.38", "Ti 0.00 10.68 6.60", "N 0.00 8.57 6.81", "Ti 0.00 6.45 6.98", "N 0.00 4.36 7.18", "Ti 0.00 2.28 7.44", "N 1.50 15.06 7.63", "Ti 1.50 12.94 7.89", "N 1.50 10.82 8.09", "Ti 1.50 8.67 8.30", "N 1.50 6.61 8.52", "Ti 1.50 4.55 8.68", "N 1.50 2.45 8.92", "Ti 0.00 15.21 9.11", "N 0.00 13.09 9.37", "Ti 0.00 10.98 9.59", "N 0.00 8.85 9.75", "N 0.00 4.64 10.09", "Ti 0.00 6.65 10.10", "Ti 0.00 2.72 10.33", "N 1.50 15.34 10.59", "Ti 1.50 13.24 10.74", "N 1.50 11.16 11.07", "Ti 1.50 9.06 11.22", "N 1.50 6.93 11.50", "Ti 0.00 15.84 11.94", "Ti 0.00 11.11 12.57", "N 1.50 17.12 12.65", "N 0.00 9.13 12.69", "Ti 0.00 7.24 12.88", "N 0.00 14.53 13.30", "N 1.50 11.94 13.72", "Ti 1.50 3.17 13.85", "Ti 1.50 15.56 14.30", "N 1.50 7.08 14.39", "Ti 0.00 13.10 14.66", "N 0.00 4.32 14.74", "Ti 1.50 10.62 15.27", "N 0.00 16.70 15.29", "Ti 0.00 7.92 15.55", "Ti 1.50 5.36 15.76", "N 1.50 14.12 15.79", "N 0.00 11.60 16.22", "Ti 1.50 17.76 16.37", "N 1.50 9.04 16.55", "Ti 0.00 15.23 16.80", "N 0.00 6.47 16.90", "Ti 1.50 12.66 17.27", "N 1.50 3.93 17.37", "Ti 0.00 10.06 17.66", "N 1.50 16.24 17.89", "Ti 1.50 7.55 17.99", "N 0.00 13.72 18.33", "Ti 0.00 4.99 18.39", "N 1.50 11.17 18.72", "Ti 0.00 17.31 18.91", "N 0.00 8.56 19.10", "Ti 1.50 14.74 19.44", "N 1.50 6.01 19.50", "Ti 0.00 12.18 19.83", "N 1.50 18.38 19.94", "Ti 1.50 9.67 20.16", "N 0.00 15.80 20.45", "Ti 0.00 7.07 20.55", "N 1.50 13.26 20.92", "Ti 1.50 4.50 21.02", "N 0.00 10.69 21.27", "Ti 1.50 16.85 21.45", "N 1.50 8.13 21.60", "N 0.00 5.61 22.03", "Ti 0.00 14.37 22.06", "Ti 1.50 11.81 22.28", "N 0.00 17.91 22.53", "Ti 0.00 9.11 22.56", "N 1.50 15.41 23.08", "Ti 1.50 6.63 23.16", "N 0.00 12.65 23.43", "Ti 1.50 19.06 23.52", "Ti 0.00 16.56 23.97", "N 0.00 7.79 24.10", "N 1.50 5.19 24.52", "Ti 1.50 12.49 24.94", "N 1.50 10.59 25.14", "N 1.50 17.50 25.17", "Ti 1.50 8.62 25.25"]}, "notes_on_the_results": {"doubts": ["Few or none of the search's random starts led straight to this form, so a lower one may well exist.", "In r²SCAN, PBEsol and RPBE the cleaved cell is spin-polarised."]}, "run_times": ["search for the boundary's low forms, on the learned potential NEP89 (in LAMMPS) and the learned potential PET-MAD, 4 runs: 1,360 to 1,805 s each on 16 vCPUs (AMD EPYC).", "r²SCAN relaxation of the bulk, in our DFT code (2 atoms): 16 s on 16 vCPUs (AMD EPYC).", "r²SCAN relaxation of one form of the boundary, with single points of it and of the perfect crystal, in our DFT code, 4 runs (112 to 122 atoms): 272 to 475 s each on 16 vCPUs (AMD EPYC).", "r²SCAN relaxation of one form of the boundary, with single points of it and of the perfect crystal, in our DFT code (224 atoms): 419 s on 32 vCPUs (AMD EPYC).", "r²SCAN single points of the bicrystal and the perfect crystal, in our DFT code, 3 runs (112 to 122 atoms): 2,762 to 10,782 s each on 32 vCPUs (AMD EPYC 9755, Intel Xeon).", "search for the weakest cut, on the learned potential PET-MAD, 2 runs (112 to 224 atoms): 121 to 195 s each on 16 vCPUs (AMD EPYC, Intel Xeon).", "r²SCAN relaxation and single point of the cleaved cell, in our DFT code, 2 runs (112 atoms): 4,047 to 10,578 s each on 32 vCPUs (AMD EPYC, AMD EPYC 9755).", "search for the weakest cut, by annealing on broken bonds and then on the learned potential PET-MAD, 2 runs (112 to 224 atoms): 202 to 601 s each on 16 vCPUs (AMD EPYC).", "r²SCAN relaxation and single point of the cleaved cell, in our DFT code, 2 runs (224 atoms): 404 to 465 s each on one H100.", "r²SCAN single point of the bicrystal, on the k-points of its wider cleaved cell, in our DFT code (112 atoms): 104 s on one H100.", "PBEsol relaxation of the bulk, in our DFT code (2 atoms): 14 s on 16 vCPUs (AMD EPYC).", "PBEsol single points of the bicrystal and the perfect crystal, in our DFT code (112 atoms): 1,757 s on 16 vCPUs (Intel Xeon 6975P-C).", "PBEsol single point of the cleaved cell, in our DFT code (224 atoms): 89 s on one H100.", "PBEsol single point of the bicrystal, on the k-points of its wider cleaved cell, in our DFT code (112 atoms): 46 s on one H100.", "RPBE relaxation of the bulk, in our DFT code (2 atoms): 17 s on 16 vCPUs (AMD EPYC).", "RPBE single points of the bicrystal and the perfect crystal, in our DFT code (112 atoms): 1,404 s on 16 vCPUs (AMD EPYC).", "RPBE single point of the cleaved cell, in our DFT code (224 atoms): 88 s on one H100.", "RPBE single point of the bicrystal, on the k-points of its wider cleaved cell, in our DFT code (112 atoms): 50 s on one H100.", "search for the perfect crystal's weakest flat cut, on the learned potential PET-MAD (66 atoms): 45 s on 8 vCPUs (AMD EPYC).", "r²SCAN relaxation and single point of the cleaved cell, in our DFT code, 2 runs (66 atoms): 4,278 to 4,491 s each on 16 vCPUs (AMD EPYC, Intel Xeon)."]}